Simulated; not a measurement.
{"formula": "Hf2O(AsO4)2", "space_group": "C2/m", "property": "a calculation that gave no result", "of": {"calculation": "a search for hops corrected by DFT", "settings": {"ion": "Hf", "by": "vacancy", "directions": 1}}, "method": {"name": "a search for hops corrected by DFT, for the crystal as relaxed in r²SCAN", "program": "UPET 0.3.1, and the DFT code"}, "notes": ["The remaining notes are on the crystal's structure and ground state.", "The gap in r²SCAN is typically 20 to 30% too narrow, by our tests."], "structure": {"cell": {"a": 13.953, "b": 6.828, "c": 10.357, "beta": 132.37}, "sites": [["Hf", "4i", 0.0448, 0, 0.3603], ["Hf", "4i", 0.1496, 0, 0.0937], ["As", "4i", 0.2513, 0, 0.8386], ["As", "4i", 0.3736, 0, 0.5437], ["O", "4i", 0.0421, 0, 0.1569], ["O", "4i", 0.1113, 0, 0.6242], ["O", "4i", 0.168, 0, 0.9058], ["O", "4i", 0.2446, 0, 0.5271], ["O", "4i", 0.3222, 0, 0.3429], ["O", "8j", 0.0363, 0.2998, 0.3498], ["O", "8j", 0.1588, 0.3012, 0.0952]], "relaxed_in": "r²SCAN", "starting_structure": "a guess, made by putting other elements into another crystal's structure, and relaxing or resizing it with learned potentials"}, "ground_state": {"method": "r²SCAN", "program": "dft", "energy_above_hull_meV_per_atom": 0, "magnetic_order": "none"}, "notes_on_the_results": {"notes": ["No barrier is given for Hf by vacancies, since DFT didn't settle the vacancy in 10 steps from the learned potential's structure. The search ran in the learned potential PET-OMat, in a supercell of 78 atoms that repeats every 10.4 Å, with the crystal's lattice held. The vacancy is made by removing Hf⁴⁺, against a uniform background charge. A real vacancy may take a lower charge than that. As the potential relaxes it in this supercell, without DFT, the vacancy is lowest at Hf2 (1 atom of O has moved 1.2 Å). It is 2.12 eV higher at Hf1. In r²SCAN, Hf1 is the lowest, and Hf2 is 2.21 eV higher. As DFT relaxed Hf1, an atom moved 1.2 Å, so its energy may be another form's. Energies are counted from the vacancy's lowest form, and the potential's values, in the same supercell, are in brackets. Those values and all of the potential's other figures below come from structures that the potential relaxed and DFT didn't. The potential's figures are counted from its own lowest form, which it puts 2.12 eV below the one that is lowest in r²SCAN. The vacancy's hops calculated in r²SCAN are one from Hf2 to Hf2, of 3.21 Å in the ac plane, with its saddle at 2.22 eV (2.86); one from Hf1 to Hf2, of 3.90 Å along [1 0 −2], at 2.26 eV (3.14); one from Hf1 to Hf1, of 3.85 Å in the ac plane, at 3.69 eV (2.86). DFT's steps broke off before they had settled the form that is 2.21 eV higher, the saddle at 2.22 eV, the saddle at 3.69 eV and the saddle at 2.26 eV, so each of those energies is only the last step's, and is no result. The potential's own energies, on structures that it relaxed and DFT didn't, give 3.14 eV in this supercell. Taken as they stand, DFT's give a path along c at 3.69 eV. That figure comes from a run that broke down, so it is no result. Within one search, any second potential only recalculates the energies, with no atom moved, and its figures aren't given here."]}, "run_times": {"this_calculation": ["The learned potential PET-MAD, relaxations and nudged elastic bands for a vacancy's hops, then single points of the smaller cell in PET-OMat (77 atoms, at least 2 paths, minima and saddles relaxed again with 311 atoms): 3.1 h on 16 vCPUs (AMD EPYC).", "The learned potential PET-OMat, relaxations and nudged elastic bands for a vacancy's hops, then single points of the smaller cell in PET-MAD (77 atoms, at least 3 paths, minima and saddles relaxed again with 311 atoms): 18 min on 16 vCPUs (AMD EPYC).", "The learned potential PET-OMat, finite-difference Hessian to precondition DFT's steps, 5 runs (77 atoms): 56 to 71 s each on 4 vCPUs (AMD EPYC), summing to 5.5 min.", "r²SCAN single point, 55 runs (77 atoms, 1 k-point, charged cell): 20 to 42 s each on 4 vCPUs, summing to 26 min.", "Together these used 56 vCPU-hours."]}}